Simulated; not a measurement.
{"material": "Fm-3m Fe₃Si(100) on P4/nmm ThOTe(001)", "family": "metals on semiconductors and insulators", "design": {"substrate": "ThOTe", "film": "Fe3Si", "fit": 1}, "method": "One abrupt interface between two stoichiometric slabs in vacuum, at 0 K, with the film strained to the substrate. Indices are on the axes of each space group's standard setting. Each crystal was relaxed beforehand in r²SCAN+rVV10 in VASP. The learned potential PET-MAD ranked its faces and endings, and with D3 chose the arrangement, and but for magnetic metals and some other magnets set the film's thinning and inner displacements and each slab's far face, which DFT holds as they are. r²SCAN+rVV10 in our DFT code (PAW, 480 eV, dipole correction) relaxed up to 6 Å on each side of the interface, and the same atoms of each slab alone, for up to three pairs of endings. The values are those of the pair with the highest work of separation less the cost of its two cuts, which is the potential's less what the bare slabs gain in DFT. Band edges are those of the unstrained bulk crystals in HSE06, plus any spin–orbit shift from r²SCAN in VASP, lined up by the atoms' potentials in each slab's middle, and followed to the interface along any field there.", "check_against_measurements": {"summary": "The barriers were compared with published measurements on 249 pairs, whatever face was measured and with a pair's two barriers related by its measured gap, and were 0.45 eV off for electrons and 0.53 for holes (root mean square), with the largest misses on wide gaps. Their differences between two substrates under one metal beat predicting none, though for electrons only narrowly without the gaps of over 5 eV, but those between two metals on one substrate didn't: they were 0.44 eV off against 0.38, though 70% of those measured at 0.2 eV or more had the right sign. The works were compared with those of 62 pairs, mostly from liquid drops on ceramics or glass and then raised by 28% (the median by which the solid metals' calculated surface energies exceed their liquids' measured surface tensions), and were 0.76 J/m² too high on average, most of all on nitrides, SiC and diamond, and their differences were worse than predicting none (1.04 against 0.54 J/m²). The dipole is unchecked. Where two metals' barriers were calculated to differ by 0.65 eV or more, the measured difference was typically a third of that, so a ranking of metals is the calculation's, and may not hold in real contacts. The 25 electron barriers that were calculated at 0.6 eV or less, with 1.5 eV or more for holes, were 0.5 eV too low on average. About a fifth of the library was added after this comparison: most of its magnets, ordered alloys and semimetals, every crystal of over 24 atoms, and those with Pr, Nd or a noble gas. Eleven electron barriers with those metals, seven of them Cr's, were then 0.77 eV off, or 0.43 without Cr on BN, which was 2.2 eV too low. Three more were stopped unfinished.", "properties": {"electron barrier": {"bar": "missed, with an error in a change of substrate of 0.63 eV, against a bar of 0.40 and 1.31 for predicting no change", "least_change_taken_as_resolved": "0.65 eV"}, "hole barrier": {"bar": "missed, with an error in a change of substrate of 0.80 eV, against a bar of 0.40 and 1.71 for predicting no change", "least_change_taken_as_resolved": "0.8 eV"}}, "failed": {"a barrier's change between two metals on one substrate": "an error of 0.44 eV, against a bar of 0.40 and 0.38 for predicting no change", "work of separation": "an error in a change of 1.04 J/m², against a bar of 0.45 and 0.54 for predicting no change"}}, "known_limit": "Against measurements of liquid metals on crystals with a gap, this method's works of separation did worse than predicting no change. They are those of ideal, clean faces, and can be many times the measured ones, above all on diamond, SiC and nitrides.", "warnings": ["r²SCAN often makes a magnetic metal's moments too large, as it may Fe₃Si's.", "Nothing tests how far the two crystals would react in time, or whether this interface could be grown. Other faces, endings or oxygen contents can give very different values."], "caution": "Some of these results are doubtful; see the notes after them.", "substrate": {"formula": "ThOTe", "space_group": "P4/nmm", "lattice_lengths_A": [4.131, 4.131, 7.666], "face": "(001)", "cells_in_the_ending": 1, "outer_planes_before_relaxing": "Te, Th at 1.5 Å, O₂ at 2.8 Å", "on_the_relaxed_bare_face": "each element's outermost atom lies at a depth of 0.0 Å for Te, 1.6 Å for Th and 2.9 Å for O", "hse06_gap_eV": 0.54, "r2scan_rvv10_gap_without_spin_orbit_coupling_eV": 0.61, "spin_orbit_coupling_included": true, "bare_ionisation_energy_eV": 5.45, "bare_electron_affinity_eV": 4.9}, "film": {"formula": "Fe3Si", "space_group": "Fm-3m", "lattice_lengths_A": [5.609, 5.609, 5.609], "face": "(100)", "cells_in_the_ending": 1, "outer_planes_before_relaxing": "Fe₂, FeSi at 1.4 Å, Fe₂ at 2.8 Å", "on_the_relaxed_bare_face": "each element's outermost atom lies at a depth of 0.0 Å for Fe and 1.4 Å for Si", "note": "The lattice lengths are the unstrained crystal's, and the bare levels the strained film's.", "bare_work_function_eV": 4.05}, "fit": "1 cell of Fe₃Si(100) on 1 of ThOTe(001), with [01-1] along [100], in 17.1 Å² and 38 atoms; the film is strained by +4.2% and +4.2% in the plane and −4.6% along its normal", "values": {"electron_barrier_eV": -0.11, "hole_barrier_eV": 0.65, "work_of_separation_J_per_m2": 1.66, "shortest_distance_across_A": 2.61, "interface_dipole_eV": -0.74}, "standard_errors": {"electron_barrier_eV": 0.2, "hole_barrier_eV": 0.2, "interface_dipole_eV": 0.2}, "definitions": {"electron_barrier_eV": "The substrate's conduction edge less the Fermi level.", "hole_barrier_eV": "The Fermi level less the substrate's valence edge.", "work_of_separation_J_per_m2": "The energy to part the interface into two relaxed slabs, with the film still strained.", "shortest_distance_across_A": "The shortest distance between an atom of the substrate and one of the film.", "interface_dipole_eV": "How far joining raises the film's levels against the substrate's, from where a common vacuum level puts them.", "standard_errors": "Rough allowances for tied endings, a field in a slab, charge in r²SCAN's bands or a semimetal's gap on the k-mesh. They aren't statistical, and leave out the method's own error."}, "search": ["the learned potential PET-MAD, with D3's dispersion, relaxed 32 placings of 2 pairs of endings, and has a work of separation of 3.13 J/m² for this one", "ThOTe ends, before relaxing and in one cell of its face, in Te, Th at 1.5 Å, O₂ at 2.8 Å", "Fe₃Si ends, before relaxing and in one cell of its face, in Fe₂, FeSi at 1.4 Å, Fe₂ at 2.8 Å", "the potential has no spin, and was given Cr in place of Fe", "in the search, magnetic Fe₃Si kept its bulk's structure throughout"], "other_endings": [], "bonding": "shortest distance across 2.61 Å (Fe–Te, the film's atom first); contacts within 1.17 times their covalent radii and 0.7 Å of both atoms' shortest: Fe–Te 29.3 per nm² at 2.61–2.90 Å", "magnetism": ["bulk Fe₃Si is ferromagnetic, with 2.1 to 2.6 µB on Fe and 6.5 µB for each formula unit, which came lowest from 10 collinear starts in VASP's r²SCAN before it was relaxed, by 89 meV for each magnetic atom; longer and non-collinear orders weren't tried, and the real crystal's may differ", "in our DFT code's spheres, which differ from VASP's, its magnetic atoms nearest the interface have 2.4 µB on Fe, against 3.1 µB on Fe at the bare face; inside the slab they have 2.3 to 2.7 µB on Fe", "with spins started as in the bulk, the joined cell has 35.9 µB, and its parts 37.8"], "moments_of_the_structures_atoms_bohr_magnetons": [0.0, -0.0, -0.0, -0.0, 0.0, -0.0, 0.0, 0.0, -0.0, -0.0, 0.0, 0.0, 0.0, -0.0, -0.0, -0.0, -0.05, 0.02, 3.09, -0.03, 2.4, 2.4, 2.66, -0.09, 2.39, 2.39, 2.72, -0.08, 2.33, 2.33, 2.68, -0.09, 2.28, 2.28, 2.71, -0.09, 2.41, 2.41], "structure": {"cell_A": [[4.131, 0.0, 0.0], [0.0, 4.131, 0.0], [0.0, 0.0, 48.0]], "symbols": "Te Th O O Th Te Te Th O O Th Te Te Th O O Th Te Fe Si Fe Fe Fe Si Fe Fe Fe Si Fe Fe Fe Si Fe Fe Fe Si Fe Fe", "substrate_atoms": 18, "positions_from_the_learned_potential_A": [[2.06, 0.0, 6.86], [4.13, 2.06, 8.41], [4.13, 4.13, 9.65], [2.06, 2.07, 9.65], [2.06, 0.0, 10.92], [0.0, 2.07, 12.39], [2.07, 0.0, 14.51], [0.0, 2.07, 16.0], [0.0, 0.0, 17.28], [2.07, 2.07, 17.28], [2.07, 0.0, 18.56], [0.0, 2.07, 20.05], [2.07, 0.0, 22.18], [4.13, 2.06, 23.61], [0.0, 4.13, 24.92], [2.07, 2.06, 24.92], [2.07, 0.0, 26.13], [0.0, 2.06, 27.51], [0.0, 2.06, 41.14], [2.07, 4.13, 41.14], [0.0, 4.13, 39.8], [2.07, 2.06, 39.8], [2.07, 4.13, 38.47], [0.0, 2.06, 38.47], [2.07, 2.06, 37.13], [0.0, 4.13, 37.13], [0.0, 2.06, 35.79], [2.07, 4.13, 35.79], [0.0, 4.13, 34.45], [2.07, 2.06, 34.45], [2.07, 4.13, 33.11], [0.0, 2.06, 33.11], [2.07, 2.06, 31.78], [0.0, 4.13, 31.78], [0.0, 2.06, 30.44], [2.07, 4.13, 30.44], [0.0, 4.13, 29.1], [2.07, 2.06, 29.1]], "relaxed_positions_A": [[2.06, 0.0, 6.86], [4.13, 2.06, 8.41], [4.13, 4.13, 9.65], [2.06, 2.07, 9.65], [2.06, 0.0, 10.92], [0.0, 2.07, 12.39], [2.07, 0.0, 14.51], [0.0, 2.07, 16.0], [0.0, 0.0, 17.28], [2.07, 2.07, 17.28], [2.07, 0.0, 18.56], [0.0, 2.07, 20.05], [2.07, 0.0, 22.18], [4.13, 2.07, 23.66], [0.0, 4.13, 24.95], [2.07, 2.07, 24.95], [2.07, -0.0, 26.22], [0.0, 2.07, 27.7], [0.0, 2.07, 41.23], [2.07, 4.13, 41.23], [0.0, 4.13, 39.89], [2.07, 2.07, 39.89], [2.07, 4.13, 38.55], [0.0, 2.07, 38.55], [2.07, 2.07, 37.22], [0.0, 4.13, 37.22], [0.0, 2.07, 35.88], [2.07, 4.13, 35.88], [0.0, 4.13, 34.54], [2.07, 2.07, 34.54], [2.07, 4.13, 33.23], [0.0, 2.07, 33.23], [2.07, 2.07, 31.93], [0.0, 4.13, 31.93], [0.0, 2.07, 30.6], [2.07, 4.13, 30.6], [0.0, 4.13, 29.29], [2.07, 2.06, 29.29]], "largest_force_eV_per_A": 0.073}, "notes_on_the_results": {"warnings": ["The Fermi level has reached r²SCAN's own conduction band, whose carriers hold it back, so the barriers are less sure. The edges are read just behind the relaxed atoms.", "A negative barrier's size isn't reliable, since the edges were corrected after the charge had settled, and the k-mesh misses the band's extremum. It means that there is little or no barrier, and that the other is about the gap."]}, "run_times": ["structure search with the learned potential PET-MAD and D3 (38 atoms): 83 s on 16 vCPUs (AMD EPYC).", "r²SCAN+rVV10 potentials and edges of a bulk crystal in our DFT code (6 atoms): 5 s on 16 vCPUs (AMD EPYC).", "HSE06 band edges of a bulk crystal in our DFT code (6 atoms): 14 s on 16 vCPUs (AMD EPYC).", "r²SCAN+rVV10 relaxation of a slab in our DFT code, 3 runs (18 to 38 atoms): 60 to 318 s each on 16 vCPUs (Intel Xeon).", "r²SCAN+rVV10 single point of a slab in our DFT code, 3 runs (18 to 38 atoms): 48 to 232 s each on 16 vCPUs (Intel Xeon)."]}